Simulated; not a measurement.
{"material": "P6₃/mcm Ti₅Si₃(10-10) on Cmcm MgTi₂O₅(001)", "family": "metals on semiconductors and insulators", "design": {"substrate": "MgTi2O5", "film": "Ti5Si3", "fit": 1}, "method": "One abrupt interface between two stoichiometric slabs in vacuum, at 0 K, with the film strained to the substrate. Indices are on the axes of each space group's standard setting. Each crystal was relaxed beforehand in r²SCAN+rVV10 in VASP. The learned potential PET-MAD ranked its faces and endings, and with D3 chose the arrangement, and but for magnetic metals and some other magnets set the film's thinning and inner displacements and each slab's far face, which DFT holds as they are. r²SCAN+rVV10 in our DFT code (PAW, 480 eV, dipole correction) relaxed up to 6 Å on each side of the interface, and the same atoms of each slab alone, for up to three pairs of endings. The values are those of the pair with the highest work of separation less the cost of its two cuts, which is the potential's less what the bare slabs gain in DFT. Band edges are those of the unstrained bulk crystals in HSE06, plus any spin–orbit shift from r²SCAN in VASP, lined up by the atoms' potentials in each slab's middle, and followed to the interface along any field there.", "check_against_measurements": {"summary": "The barriers were compared with published measurements on 249 pairs, whatever face was measured and with a pair's two barriers related by its measured gap, and were 0.45 eV off for electrons and 0.53 for holes (root mean square), with the largest misses on wide gaps. Their differences between two substrates under one metal beat predicting none, though for electrons only narrowly without the gaps of over 5 eV, but those between two metals on one substrate didn't: they were 0.44 eV off against 0.38, though 70% of those measured at 0.2 eV or more had the right sign. The works were compared with those of 62 pairs, mostly from liquid drops on ceramics or glass and then raised by 28% (the median by which the solid metals' calculated surface energies exceed their liquids' measured surface tensions), and were 0.76 J/m² too high on average, most of all on nitrides, SiC and diamond, and their differences were worse than predicting none (1.04 against 0.54 J/m²). The dipole is unchecked. Where two metals' barriers were calculated to differ by 0.65 eV or more, the measured difference was typically a third of that, so a ranking of metals is the calculation's, and may not hold in real contacts. The 25 electron barriers that were calculated at 0.6 eV or less, with 1.5 eV or more for holes, were 0.5 eV too low on average. About a fifth of the library was added after this comparison: most of its magnets, ordered alloys and semimetals, every crystal of over 24 atoms, and those with Pr, Nd or a noble gas. Eleven electron barriers with those metals, seven of them Cr's, were then 0.77 eV off, or 0.43 without Cr on BN, which was 2.2 eV too low. Three more were stopped unfinished.", "properties": {"electron barrier": {"bar": "missed, with an error in a change of substrate of 0.63 eV, against a bar of 0.40 and 1.31 for predicting no change", "least_change_taken_as_resolved": "0.65 eV"}, "hole barrier": {"bar": "missed, with an error in a change of substrate of 0.80 eV, against a bar of 0.40 and 1.71 for predicting no change", "least_change_taken_as_resolved": "0.8 eV"}}, "failed": {"a barrier's change between two metals on one substrate": "an error of 0.44 eV, against a bar of 0.40 and 0.38 for predicting no change", "work of separation": "an error in a change of 1.04 J/m², against a bar of 0.45 and 0.54 for predicting no change"}}, "known_limit": "Against measurements of liquid metals on crystals with a gap, this method's works of separation did worse than predicting no change. They are those of ideal, clean faces, and can be many times the measured ones, above all on diamond, SiC and nitrides. Our DFT code often warns that a k-mesh, which is shifted off Γ, lacks the crystal's symmetry. For 107 bulk crystals with that warning, the HSE06 gaps were within 0.1 eV of VASP's. Its effect on the slabs is untested.", "warnings": ["Nothing tests how far the two crystals would react in time, or whether this interface could be grown. Other faces, endings or oxygen contents can give very different values."], "caution": "Some of these results are doubtful; see the notes after them.", "substrate": {"formula": "MgTi2O5", "space_group": "Cmcm", "lattice_lengths_A": [3.732, 9.705, 9.969], "face": "(001)", "cells_in_the_ending": 1, "outer_planes_before_relaxing": "O, TiO at 0.5 Å, TiO at 1.8 Å, O at 2.3 Å", "on_the_relaxed_bare_face": "each element's outermost atom lies at a depth of 0.0 Å for O, 0.7 Å for Ti and 3.6 Å for Mg", "hse06_gap_eV": 4.45, "r2scan_rvv10_gap_without_spin_orbit_coupling_eV": 3.23, "spin_orbit_coupling_included": false, "bare_ionisation_energy_eV": 8.08, "bare_electron_affinity_eV": 3.63}, "film": {"formula": "Ti5Si3", "space_group": "P6_3/mcm", "lattice_lengths_A": [7.44, 7.44, 5.104], "face": "(10-10)", "cells_in_the_ending": 1, "outer_planes_before_relaxing": "Ti₂, Ti₂ at 0.5 Å, Si₂ at 0.9 Å, Si₂ at 2.3 Å", "on_the_relaxed_bare_face": "each element's outermost atom lies at a depth of 0.0 Å for Ti and 0.8 Å for Si", "note": "The lattice lengths are the unstrained crystal's, and the bare levels the strained film's.", "bare_work_function_eV": 3.99}, "fit": "2 cells of Ti₅Si₃(10-10) on 4 of MgTi₂O₅(001), with [1-210] along [100], in 72.4 Å² and 192 atoms; the film is strained by +0.3% and −4.9% in the plane and +1.0% along its normal", "values": {"electron_barrier_eV": 0.53, "hole_barrier_eV": 3.92, "work_of_separation_J_per_m2": 2.83, "shortest_distance_across_A": 1.9, "interface_dipole_eV": -0.17}, "standard_errors": {"electron_barrier_eV": 0.2, "hole_barrier_eV": 0.2, "interface_dipole_eV": 0.2}, "definitions": {"electron_barrier_eV": "The substrate's conduction edge less the Fermi level.", "hole_barrier_eV": "The Fermi level less the substrate's valence edge.", "work_of_separation_J_per_m2": "The energy to part the interface into two relaxed slabs, with the film still strained.", "shortest_distance_across_A": "The shortest distance between an atom of the substrate and one of the film.", "interface_dipole_eV": "How far joining raises the film's levels against the substrate's, from where a common vacuum level puts them.", "standard_errors": "Rough allowances for tied endings, a field in a slab, charge in r²SCAN's bands or a semimetal's gap on the k-mesh. They aren't statistical, and leave out the method's own error."}, "search": ["the learned potential PET-MAD, with D3's dispersion, relaxed 48 placings of 6 pairs of endings, and has a work of separation of 2.93 J/m² for this one", "MgTi₂O₅ ends, before relaxing and in one cell of its face, in O, TiO at 0.5 Å, TiO at 1.8 Å, O at 2.3 Å", "Ti₅Si₃ ends, before relaxing and in one cell of its face, in Ti₂, Ti₂ at 0.5 Å, Si₂ at 0.9 Å, Si₂ at 2.3 Å"], "other_endings": ["in the same DFT with Ti₅Si₃ ending in Si₂, Ti₂ at 0.4 Å, Ti₂ at 0.9 Å, Ti₂Si₂ at 2.5 Å, which ranks 1.26 J/m² behind: electron barrier 0.56 eV, hole barrier 3.89 eV, dipole +0.45 eV and work of separation 1.42 J/m², with a bare work function of 4.63 eV for Ti₅Si₃ and Si–O nearest across (its joined cell's furthest atom, of Ti, moved 0.62 Å; less sure, for charge in r²SCAN's own bands)", "in the same DFT with Ti₅Si₃ ending in Ti₂Si₂, Ti₂ at 1.6 Å, Ti₂ at 2.1 Å, Si₂ at 2.5 Å, which ranks 1.42 J/m² behind: electron barrier 0.56 eV, hole barrier 3.89 eV, dipole −0.28 eV and work of separation 1.42 J/m², with a bare work function of 3.90 eV for Ti₅Si₃ and Si–O nearest across (its joined cell's furthest atom, of O, moved 1.40 Å; less sure, for charge in r²SCAN's own bands, a rearranged joined cell and the start of a reaction or of mixing)"], "bonding": "shortest distance across 1.90 Å (Ti–O, the film's atom first); contacts within 1.17 times their covalent radii and 0.7 Å of both atoms' shortest: Ti–O 16.6 per nm² at 1.90–2.33 Å, Ti–Ti 4.1 per nm² at 2.58–2.77 Å, Si–Ti 1.4 per nm² at 2.74 Å", "structure": {"cell_A": [[-7.463, 0.0, 0.0], [0.0, -9.705, 0.0], [0.0, 0.0, 44.8]], "symbols": "Mg O O Ti O O Ti O Mg O O Ti O O Ti O Mg O O Ti O O Ti O Mg O O Ti O O Ti O Mg O O Ti O O Ti O Mg O O Ti O O Ti O Mg O O Ti O O Ti O Mg O O Ti O O Ti O Mg O O Ti O O Ti O Mg O O Ti O O Ti O Mg O O Ti O O Ti O Mg O O Ti O O Ti O Mg O O Ti O O Ti O Mg O O Ti O O Ti O Mg O O Ti O O Ti O Mg O O Ti O O Ti O Ti Ti Si Si Ti Ti Ti Ti Si Si Si Si Ti Ti Ti Ti Ti Ti Si Si Ti Ti Ti Ti Si Si Si Si Ti Ti Ti Ti Ti Ti Si Si Ti Ti Ti Ti Si Si Si Si Ti Ti Ti Ti Ti Ti Si Si Ti Ti Ti Ti Si Si Si Si Ti Ti Ti Ti", "substrate_atoms": 128, "positions_from_the_learned_potential_A": [[-1.87, -2.83, 6.86], [-3.73, -2.23, 6.74], [-1.87, -4.42, 7.95], [-3.73, -1.31, 8.43], [-1.87, -1.78, 8.59], [-3.73, -3.07, 9.76], [-1.86, -3.59, 9.83], [-3.73, -0.45, 10.28], [-3.73, -1.91, 11.64], [-1.87, -2.74, 11.64], [-3.73, -0.46, 13.0], [-1.87, -3.56, 13.46], [-3.73, -3.04, 13.51], [-1.87, -1.81, 14.75], [-3.73, -1.29, 14.8], [-1.87, -4.4, 15.26], [-1.87, -2.95, 16.62], [-3.73, -2.12, 16.62], [-1.87, -4.4, 17.98], [-3.73, -1.29, 18.45], [-1.87, -1.81, 18.49], [-3.73, -3.04, 19.74], [-1.87, -3.56, 19.78], [-3.73, -0.46, 20.25], [-3.76, -1.93, 21.56], [-1.88, -2.72, 21.67], [-3.73, -0.51, 22.97], [-1.86, -3.57, 23.42], [-3.77, -3.14, 23.55], [-1.95, -1.81, 25.12], [-3.87, -1.49, 24.64], [-1.82, -4.48, 25.29], [-0.0, -7.68, 6.86], [-1.86, -7.08, 6.74], [-0.0, -9.27, 7.95], [-1.87, -6.17, 8.43], [-0.0, -6.63, 8.59], [-1.87, -7.93, 9.76], [-7.46, -8.44, 9.83], [-1.87, -5.31, 10.28], [-1.87, -6.76, 11.64], [-7.46, -7.59, 11.64], [-1.87, -5.31, 13.0], [-7.46, -8.41, 13.46], [-1.87, -7.9, 13.51], [-0.0, -6.66, 14.75], [-1.87, -6.15, 14.8], [-0.0, -9.25, 15.26], [-0.0, -7.8, 16.62], [-1.87, -6.97, 16.62], [-0.0, -9.25, 17.98], [-1.87, -6.15, 18.45], [-0.0, -6.66, 18.49], [-1.87, -7.9, 19.74], [-7.46, -8.41, 19.78], [-1.87, -5.31, 20.25], [-1.86, -6.79, 21.52], [-7.44, -7.6, 21.65], [-1.8, -5.26, 22.84], [-7.38, -8.4, 23.42], [-1.86, -8.0, 23.52], [-0.02, -6.8, 24.77], [-1.78, -6.25, 24.48], [-6.91, -9.1, 25.32], [-5.6, -2.83, 6.86], [-7.46, -2.23, 6.74], [-5.6, -4.42, 7.95], [-0.0, -1.31, 8.43], [-5.6, -1.78, 8.59], [-0.0, -3.07, 9.76], [-5.6, -3.59, 9.83], [-7.46, -0.45, 10.28], [0.0, -1.91, 11.64], [-5.6, -2.74, 11.64], [0.0, -0.46, 13.0], [-5.6, -3.56, 13.46], [-0.0, -3.04, 13.51], [-5.6, -1.81, 14.75], [-0.0, -1.29, 14.8], [-5.6, -4.4, 15.26], [-5.6, -2.95, 16.62], [-0.0, -2.12, 16.62], [-5.6, -4.4, 17.98], [-0.0, -1.29, 18.45], [-5.6, -1.81, 18.49], [-0.0, -3.04, 19.74], [-5.6, -3.56, 19.78], [0.0, -0.46, 20.25], [-0.02, -1.84, 21.66], [-5.64, -2.72, 21.68], [-0.11, -0.44, 23.12], [-5.71, -3.62, 23.45], [-0.07, -2.98, 23.66], [-5.66, -1.85, 25.03], [-0.06, -1.19, 25.0], [-5.7, -4.42, 25.25], [-3.73, -7.68, 6.86], [-5.6, -7.08, 6.74], [-3.73, -9.27, 7.95], [-5.6, -6.17, 8.43], [-3.73, -6.63, 8.59], [-5.6, -7.93, 9.76], [-3.73, -8.44, 9.83], [-5.6, -5.31, 10.28], [-5.6, -6.76, 11.64], [-3.73, -7.59, 11.64], [-5.6, -5.31, 13.0], [-3.73, -8.41, 13.46], [-5.6, -7.9, 13.51], [-3.73, -6.66, 14.75], [-5.6, -6.15, 14.8], [-3.73, -9.25, 15.26], [-3.73, -7.8, 16.62], [-5.6, -6.97, 16.62], [-3.73, -9.25, 17.98], [-5.6, -6.15, 18.45], [-3.73, -6.66, 18.49], [-5.6, -7.9, 19.74], [-3.73, -8.41, 19.78], [-5.6, -5.31, 20.25], [-5.55, -6.75, 21.6], [-3.7, -7.62, 21.65], [-5.72, -5.31, 22.98], [-3.72, -8.49, 23.48], [-5.51, -7.86, 23.48], [-3.64, -6.5, 24.81], [-5.53, -6.26, 24.82], [-3.92, -9.35, 25.31], [-3.66, -3.16, 37.9], [-0.06, -0.73, 37.9], [-6.34, -3.15, 38.06], [-4.83, -0.74, 38.06], [-0.91, -3.16, 36.45], [-2.8, -0.73, 36.45], [-5.59, -9.22, 35.87], [-5.59, -1.95, 35.87], [-0.4, -0.73, 35.45], [-3.31, -3.16, 35.45], [-7.06, -3.15, 34.09], [-4.12, -0.73, 34.09], [-1.86, -9.22, 33.68], [-1.86, -1.94, 33.68], [-6.51, -0.73, 33.15], [-4.66, -3.16, 33.15], [-7.43, -3.16, 31.52], [-3.77, -0.72, 31.51], [-2.66, -3.14, 31.55], [-1.06, -0.74, 31.54], [-4.71, -3.12, 29.99], [-6.48, -0.76, 29.97], [-1.84, -9.24, 29.38], [-1.88, -1.94, 29.39], [-4.14, -0.7, 28.91], [-7.08, -3.16, 28.94], [-3.44, -3.13, 27.71], [-0.31, -0.78, 27.69], [-5.43, -9.17, 26.73], [-5.62, -1.95, 27.09], [-2.67, -0.66, 26.76], [-1.15, -3.2, 26.68], [-3.66, -8.01, 37.9], [-0.06, -5.58, 37.9], [-6.34, -8.0, 38.06], [-4.83, -5.59, 38.06], [-0.91, -8.01, 36.45], [-2.8, -5.59, 36.45], [-5.59, -4.37, 35.87], [-5.59, -6.8, 35.87], [-0.4, -5.58, 35.45], [-3.31, -8.01, 35.45], [-7.06, -8.01, 34.09], [-4.12, -5.58, 34.09], [-1.86, -4.37, 33.68], [-1.86, -6.8, 33.68], [-6.51, -5.58, 33.15], [-4.66, -8.01, 33.15], [-7.42, -8.03, 31.55], [-3.73, -5.58, 31.58], [-2.64, -8.02, 31.54], [-1.06, -5.58, 31.55], [-4.66, -8.01, 30.0], [-6.49, -5.6, 30.03], [-1.87, -4.35, 29.41], [-1.83, -6.79, 29.42], [-4.1, -5.52, 29.07], [-7.05, -8.1, 29.01], [-3.22, -7.98, 27.65], [-0.37, -5.58, 27.73], [-5.64, -4.45, 27.13], [-5.54, -6.83, 27.54], [-2.86, -5.58, 26.73], [-0.63, -7.96, 26.58]], "relaxed_positions_A": [[-1.87, -2.83, 6.86], [-3.73, -2.23, 6.74], [-1.87, -4.42, 7.95], [-3.73, -1.31, 8.43], [-1.87, -1.78, 8.59], [-3.73, -3.07, 9.76], [-1.86, -3.59, 9.83], [-3.73, -0.45, 10.28], [-3.73, -1.91, 11.64], [-1.87, -2.74, 11.64], [-3.73, -0.46, 13.0], [-1.87, -3.56, 13.46], [-3.73, -3.04, 13.51], [-1.87, -1.81, 14.75], [-3.73, -1.29, 14.8], [-1.87, -4.4, 15.26], [-1.87, -2.95, 16.62], [-3.73, -2.12, 16.62], [-1.87, -4.4, 17.98], [-3.73, -1.29, 18.45], [-1.87, -1.81, 18.49], [-3.73, -3.04, 19.74], [-1.87, -3.56, 19.78], [-3.73, -0.46, 20.25], [-3.76, -1.94, 21.57], [-1.88, -2.73, 21.64], [-3.74, -0.5, 22.94], [-1.85, -3.59, 23.45], [-3.77, -3.13, 23.52], [-1.94, -1.79, 25.13], [-3.86, -1.47, 24.61], [-1.92, -4.45, 25.28], [-0.0, -7.68, 6.86], [-1.86, -7.08, 6.74], [-0.0, -9.27, 7.95], [-1.87, -6.17, 8.43], [-0.0, -6.63, 8.59], [-1.87, -7.93, 9.76], [-7.46, -8.44, 9.83], [-1.87, -5.31, 10.28], [-1.87, -6.76, 11.64], [-7.46, -7.59, 11.64], [-1.87, -5.31, 13.0], [-7.46, -8.41, 13.46], [-1.87, -7.9, 13.51], [0.0, -6.66, 14.75], [-1.87, -6.15, 14.8], [0.0, -9.25, 15.26], [0.0, -7.8, 16.62], [-1.87, -6.97, 16.62], [0.0, -9.25, 17.98], [-1.87, -6.15, 18.45], [0.0, -6.66, 18.49], [-1.87, -7.9, 19.74], [-7.46, -8.41, 19.78], [-1.87, -5.31, 20.25], [-1.87, -6.81, 21.53], [-7.45, -7.61, 21.62], [-1.76, -5.27, 22.82], [-7.41, -8.41, 23.41], [-1.87, -7.99, 23.49], [-0.05, -6.81, 24.76], [-1.82, -6.24, 24.45], [-6.87, -9.07, 25.28], [-5.6, -2.83, 6.86], [-7.46, -2.23, 6.74], [-5.6, -4.42, 7.95], [-0.0, -1.31, 8.43], [-5.6, -1.78, 8.59], [-0.0, -3.07, 9.76], [-5.6, -3.59, 9.83], [-7.46, -0.45, 10.28], [0.0, -1.91, 11.64], [-5.6, -2.74, 11.64], [0.0, -0.46, 13.0], [-5.6, -3.56, 13.46], [0.0, -3.04, 13.51], [-5.6, -1.81, 14.75], [0.0, -1.29, 14.8], [-5.6, -4.4, 15.26], [-5.6, -2.95, 16.62], [0.0, -2.12, 16.62], [-5.6, -4.4, 17.98], [0.0, -1.29, 18.45], [-5.6, -1.81, 18.49], [0.0, -3.04, 19.74], [-5.6, -3.56, 19.78], [0.0, -0.46, 20.25], [-0.03, -1.86, 21.66], [-5.64, -2.74, 21.64], [-0.11, -0.46, 23.11], [-5.69, -3.65, 23.45], [-0.06, -3.0, 23.63], [-5.64, -1.8, 25.03], [-0.07, -1.18, 25.0], [-5.72, -4.39, 25.25], [-3.73, -7.68, 6.86], [-5.6, -7.08, 6.74], [-3.73, -9.27, 7.95], [-5.6, -6.17, 8.43], [-3.73, -6.63, 8.59], [-5.6, -7.93, 9.76], [-3.73, -8.44, 9.83], [-5.6, -5.31, 10.28], [-5.6, -6.76, 11.64], [-3.73, -7.59, 11.64], [-5.6, -5.31, 13.0], [-3.73, -8.41, 13.46], [-5.6, -7.9, 13.51], [-3.73, -6.66, 14.75], [-5.6, -6.15, 14.8], [-3.73, -9.25, 15.26], [-3.73, -7.8, 16.62], [-5.6, -6.97, 16.62], [-3.73, -9.25, 17.98], [-5.6, -6.15, 18.45], [-3.73, -6.66, 18.49], [-5.6, -7.9, 19.74], [-3.73, -8.41, 19.78], [-5.6, -5.31, 20.25], [-5.56, -6.77, 21.59], [-3.7, -7.62, 21.61], [-5.72, -5.32, 22.95], [-3.76, -8.48, 23.51], [-5.53, -7.88, 23.43], [-3.67, -6.53, 24.76], [-5.57, -6.26, 24.82], [-3.86, -9.33, 25.3], [-3.65, -3.16, 37.95], [-0.04, -0.73, 37.94], [-6.33, -3.15, 38.1], [-4.82, -0.74, 38.1], [-0.89, -3.16, 36.49], [-2.79, -0.73, 36.49], [-5.58, -9.22, 35.91], [-5.58, -1.94, 35.91], [-0.39, -0.73, 35.49], [-3.3, -3.16, 35.49], [-7.05, -3.15, 34.13], [-4.11, -0.73, 34.13], [-1.84, -9.22, 33.72], [-1.84, -1.94, 33.72], [-6.5, -0.72, 33.19], [-4.65, -3.16, 33.19], [-7.4, -3.15, 31.55], [-3.77, -0.73, 31.54], [-2.64, -3.14, 31.58], [-1.06, -0.73, 31.57], [-4.71, -3.13, 30.05], [-6.48, -0.77, 30.02], [-1.84, -9.24, 29.39], [-1.85, -1.94, 29.4], [-4.15, -0.74, 28.93], [-7.05, -3.15, 28.95], [-3.43, -3.12, 27.77], [-0.29, -0.78, 27.7], [-5.43, -9.19, 26.76], [-5.6, -1.98, 27.06], [-2.67, -0.68, 26.76], [-1.13, -3.21, 26.68], [-3.65, -8.01, 37.95], [-0.04, -5.58, 37.94], [-6.33, -8.0, 38.1], [-4.82, -5.59, 38.1], [-0.89, -8.01, 36.49], [-2.79, -5.59, 36.49], [-5.58, -4.37, 35.91], [-5.58, -6.8, 35.91], [-0.39, -5.58, 35.49], [-3.3, -8.01, 35.49], [-7.05, -8.01, 34.13], [-4.11, -5.58, 34.13], [-1.84, -4.37, 33.72], [-1.84, -6.79, 33.72], [-6.5, -5.58, 33.19], [-4.65, -8.01, 33.19], [-7.4, -8.02, 31.57], [-3.73, -5.58, 31.6], [-2.63, -8.03, 31.57], [-1.04, -5.58, 31.58], [-4.66, -8.0, 30.01], [-6.47, -5.6, 30.05], [-1.85, -4.35, 29.43], [-1.83, -6.79, 29.44], [-4.08, -5.49, 29.08], [-7.04, -8.11, 29.01], [-3.21, -7.98, 27.67], [-0.35, -5.57, 27.74], [-5.63, -4.44, 27.14], [-5.52, -6.81, 27.54], [-2.88, -5.57, 26.73], [-0.56, -7.96, 26.55]], "largest_force_eV_per_A": 0.071}, "notes_on_the_results": {"warnings": ["The Fermi level has reached r²SCAN's own conduction band, whose carriers hold it back, so the barriers are less sure. The edges are read just behind the relaxed atoms."]}, "run_times": ["structure search with the learned potential PET-MAD and D3 (192 atoms): 442 s on 16 vCPUs (Intel Xeon).", "r²SCAN+rVV10 potentials and edges of a bulk crystal in our DFT code (16 atoms): 15 s on 16 vCPUs (Intel Xeon).", "HSE06 band edges of a bulk crystal in our DFT code (16 atoms): 21 s on 16 vCPUs (Intel Xeon).", "r²SCAN+rVV10 relaxation of a slab in our DFT code, 7 runs (64 to 192 atoms): 71 to 684 s each on 16 vCPUs (AMD EPYC, Intel Xeon).", "r²SCAN+rVV10 single point of a slab in our DFT code, 7 runs (64 to 192 atoms): 72 to 902 s each on 16 vCPUs (AMD EPYC, Intel Xeon)."]}